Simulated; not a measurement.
{"series": "Single impacts of Ar at 15 eV on Si(100)-(2×1), with one H on each dimer atom, along the normal", "what_changes": "the aim", "about": "These values are gathered from the members' own records, and the series may have further members that aren't given here. A pair of members is compared in the methods that have both. The methods disagree on it if two put it in opposite orders, each by more than any stated margin, and it's otherwise too close to tell if one is within that margin. Signs are counted likewise. A percentage is null where the mean size is within the margin. Agreement between methods doesn't show that they're right.", "quantities": [{"quantity": "the share of its energy that the projectile takes away, in %", "methods_and_checks": ["Each value is from one trajectory of a neutral atom into a slab at rest, by Born–Oppenheimer dynamics in VASP in the functional that is named. It hasn't been checked against measurements. The periodic cells are small, which can change what leaves and the damage. Such cells were tested against much larger ones with Ar, on a learned potential. Where either cell lost an atom off its top, both lost as many in about 70%. The counts of broken bonds differed by 28% of their mean. Bonds are judged by distance."], "members": [{"member": "a point 0.1 Å from the highest Si atom", "note": "In r²SCAN: The Ar is reflected, and keeps 0.74 eV (4.9% of its energy). Nothing else leaves within 413 fs. No bond is left broken or new. Its own record lists a doubt.", "r²SCAN": 4.9}, {"member": "a point 0.1 Å from the middle of the widest gap between the top atoms", "note": "In r²SCAN: The Ar is reflected, and keeps 0.76 eV (5.1% of its energy). Nothing else leaves within 554 fs. No bond is left broken or new.", "r²SCAN": 5.1, "PBEsol": 5.9, "RPBE": 5.3}, {"member": "point 1 of an evenly scattered sequence", "note": "In r²SCAN: The Ar is reflected, and keeps 0.70 eV (4.7% of its energy). Nothing else leaves within 561 fs. No bond is left broken or new.", "r²SCAN": 4.7}]}, {"quantity": "the projectile's greatest depth beneath the host's highest atom, in Å", "methods_and_checks": ["Each value is from one trajectory of a neutral atom into a slab at rest, by Born–Oppenheimer dynamics in VASP in the functional that is named. It hasn't been checked against measurements."], "members": [{"member": "a point 0.1 Å from the highest Si atom", "note": "Its own record lists a doubt.", "r²SCAN": -0.91}, {"member": "a point 0.1 Å from the middle of the widest gap between the top atoms", "r²SCAN": 1.2, "PBEsol": 1.37, "RPBE": 1.22}, {"member": "point 1 of an evenly scattered sequence", "r²SCAN": 1.2}]}, {"quantity": "the greatest kinetic energy of any of the slab's atoms, in eV", "methods_and_checks": ["Each value is from one trajectory of a neutral atom into a slab at rest, by Born–Oppenheimer dynamics in VASP in the functional that is named. It hasn't been checked against measurements."], "members": [{"member": "a point 0.1 Å from the highest Si atom", "note": "Its own record lists a doubt.", "r²SCAN": 6.05}, {"member": "a point 0.1 Å from the middle of the widest gap between the top atoms", "r²SCAN": 3.07, "PBEsol": 3.89, "RPBE": 3.01}, {"member": "point 1 of an evenly scattered sequence", "r²SCAN": 3.08}]}, {"quantity": "the potential energy at the step with the greatest force on the projectile, in eV", "methods_and_checks": ["Single points in VASP on structures from one r²SCAN trajectory for each member, counted from the slab at rest and the projectile far away. All the methods share those structures, and what an impact leaves is partly chance, so their agreement doesn't make a jump between members a trend. No such energy has been checked against a measurement."], "members": [{"member": "a point 0.1 Å from the highest Si atom", "note": "Its own record lists a doubt.", "r²SCAN": 7.66, "r²SCAN+rVV10": 7.5, "PBEsol": 7.08, "RPBE": 8.06, "HSE06": 7.73}, {"member": "a point 0.1 Å from the middle of the widest gap between the top atoms", "r²SCAN": 9.36, "r²SCAN+rVV10": 9.17, "PBEsol": 8.56, "RPBE": 9.82, "HSE06": 9.44}, {"member": "point 1 of an evenly scattered sequence", "r²SCAN": 9.21, "r²SCAN+rVV10": 9.02, "PBEsol": 8.41, "RPBE": 9.65}], "agreement": {"margin": 0.2, "all methods": {"on_each_member's_sign": {"agree": 3, "disagree": 0}, "on_each_pair's_order": {"agree": 2, "disagree": 0, "too_close_to_tell": 1}}, "r²SCAN+rVV10 against r²SCAN": {"on_each_member's_sign": {"agree": 3, "disagree": 0}, "on_each_pair's_order": {"agree": 2, "disagree": 0, "too_close_to_tell": 1}, "mean_difference": -0.18, "mean_absolute_difference_as_percent_of_the_mean_size": 2.1, "mean_absolute_difference_in_changes_between_members_as_percent_of_their_mean_size": 1.8}, "PBEsol against r²SCAN": {"on_each_member's_sign": {"agree": 3, "disagree": 0}, "on_each_pair's_order": {"agree": 2, "disagree": 0, "too_close_to_tell": 1}, "mean_difference": -0.727, "mean_absolute_difference_as_percent_of_the_mean_size": 8.3, "mean_absolute_difference_in_changes_between_members_as_percent_of_their_mean_size": 12.9}, "RPBE against r²SCAN": {"on_each_member's_sign": {"agree": 3, "disagree": 0}, "on_each_pair's_order": {"agree": 2, "disagree": 0, "too_close_to_tell": 1}, "mean_difference": 0.433, "mean_absolute_difference_as_percent_of_the_mean_size": 5.0, "mean_absolute_difference_in_changes_between_members_as_percent_of_their_mean_size": 3.5}, "HSE06 against r²SCAN": {"on_each_member's_sign": {"agree": 2, "disagree": 0}, "on_each_pair's_order": {"agree": 1, "disagree": 0}, "mean_difference": 0.075, "mean_absolute_difference_as_percent_of_the_mean_size": 0.9, "mean_absolute_difference_in_changes_between_members_as_percent_of_their_mean_size": 0.6}}}]}